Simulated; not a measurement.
{"formula": "LiLuP4O12", "space_group": "C2/c", "property": "orbital make-up of the electronic states", "method": {"name": "r²SCAN, with Löwdin's projections of the states", "program": "our DFT code", "known_error": "In our tests on 61 crystals, our DFT code and VASP agreed within 0.05 eV on a centre and 1 point on a share nine times in ten, but another choice of orbitals often changes a share by 10 to 60% of itself, and typically moves a centre by 0.1 eV, or by 0.3 for an early metal's d and 0.7 for a metal's p."}, "notes": ["Our DFT code projects the states on free atoms' orbitals, made orthogonal by Löwdin's method, and our own script averages over energy, so counts and shares are approximate.", "A shell's centre is the mean energy of the middle 80% of its filled states, over all its element's atoms, and its marks are the means around their 10% and 90% points. Its count includes its share of the bonds, so a formally empty shell has one too.", "What a shell has below the lowest energy that is counted, as in the 2s bands of N, O and F, is left out, so its count can be short.", "Energies are from the valence-band top, and states are counted down to −12 eV. A shell may have gaps between its marks, so its centre is a mean and needn't be a level. Weight in a distant band can pull a mark far out, and the centre too.", "The shares of the highest filled and the lowest empty state are means over any states that are degenerate with them. Those within 0.3 eV can differ, since a flatter band nearby can outweigh that state.", "The d shell of Lu is wide enough to take in part of the neighbours' states, so its weight in the filled states can be too high.", "r²SCAN puts Lu's filled 4f levels too high, so their centre is too shallow, and their share of the highest filled states can be too high.", "These states are calculated without spin–orbit coupling, which would split Lu 4f.", "The remaining notes are on the crystal's structure and ground state.", "The gap in r²SCAN is typically 20 to 30% too narrow, by our tests."], "caution": "Some of these results are doubtful; see the notes after them.", "values": {"filled_shells": {"Lu 5d": {"electrons_per_atom": 1.1, "centre_eV": -3.34, "lower_mark_eV": -5.6, "upper_mark_eV": -0.9}, "Lu 4f": {"electrons_per_atom": 14.0, "centre_eV": -1.34, "lower_mark_eV": -1.7, "upper_mark_eV": -1.0}, "P 3p": {"electrons_per_atom": 1.1, "centre_eV": -5.5, "lower_mark_eV": -9.7, "upper_mark_eV": -1.8}, "O 2p": {"electrons_per_atom": 5.0, "centre_eV": -2.65, "lower_mark_eV": -6.8, "upper_mark_eV": -0.4}}, "shares_within_0.3_eV_of_the_valence_band_top_percent": {"O 2p": 94, "Lu 4f": 3, "P 3p": 1, "the rest": 2}, "shares_within_0.3_eV_of_the_conduction_band_bottom_percent": {"O 2p": 5, "P 3p": 1, "Lu 5d": 1, "the rest": 93}, "shares_of_the_highest_filled_state_percent": {"O 2p": 95, "Lu 4f": 2, "P 3p": 1, "the rest": 2}, "shares_of_the_lowest_empty_state_percent": {"O 2p": 3, "P 3p": 1, "the rest": 95}}, "structure": {"cell": {"a": 16.121, "b": 7.01, "c": 9.473, "beta": 125.86}, "sites": [["Li", "4e", 0, 0.2082, 0.25], ["Lu", "4e", 0, 0.7042, 0.25], ["P", "8f", 0.1367, 0.0504, 0.6162], ["P", "8f", 0.1448, 0.3526, 0.1921], ["O", "8f", 0.0644, 0.0027, 0.4265], ["O", "8f", 0.068, 0.4214, 0.2199], ["O", "8f", 0.1122, 0.2147, 0.6854], ["O", "8f", 0.1272, 0.3822, 0.0211], ["O", "8f", 0.1549, 0.1285, 0.2344], ["O", "8f", 0.2456, 0.0752, 0.6507]], "relaxed_in": "r²SCAN", "starting_structure": "a guess, made by putting other elements into another crystal's structure, and relaxing or resizing it with learned potentials"}, "ground_state": {"method": "r²SCAN", "program": "our DFT code", "energy_above_hull_meV_per_atom": 0, "magnetic_order": "none"}, "notes_on_the_results": {"notes": ["The rest of the states lies in shells that aren't named, such as most elements' outer s, or in no orbital, as between the atoms. At the conduction-band bottom it is so large that the named shells are a poor description. Most metals' empty p shells aren't projected on, so their neighbours' counts and shares take in part of that weight."]}, "run_times": {"this_property": ["Our DFT code, r²SCAN single point with density of states (36 atoms, 5×5×5 k-mesh, 10×10×10 k-mesh for the density of states): 4.0 min on 16 vCPUs (Intel Xeon)."]}}